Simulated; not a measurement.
{"property": "migration barrier, by several methods", "host": "LiI", "host_structure": "rock-salt", "defect": "vacancy of Li", "charge": -1, "unpaired_electrons": 0, "definition": "One hop of an atom of Li into the fully charged vacancy, over the shortest distance between two sites of that element (in r²SCAN's perfect crystal, 4.26 Å), counted from the lower of its two ends. It had one elastic band, and no other path or form was sought, so it needn't be the barrier to long-range diffusion. That charge needn't be the stable one.", "in_every_method": "The structures are r²SCAN's, in fixed supercells on the host's r²SCAN lattice, and the other methods' values are at those. A method shares the doubts of those that it builds on. There is no zero-point, thermal or spin–orbit term, and the two functionals have no added dispersion term. The supercells have no spin polarisation. A charged cell has a uniform background, and no correction, which would nearly cancel in a barrier.", "check_against_measurements": "The measured barriers were in cubic halides, LiH, MgO and SrTiO₃, and all but one were under 1 eV, so they say little of other oxides, nitrides or higher charges, whose errors may be several times as large.", "methods": [{"method": "r²SCAN", "program": "dft", "how": "Plane-wave PAW DFT at 520 eV, in 216 sites. The structures were relaxed with Γ alone, and the value is from single points with one mean-value k-point.", "known_error": "It missed 18 measured barriers of vacancies in simple salts and oxides by 0.10 eV on average (at worst 0.34 too low).", "barrier_eV": 0.27, "energies_of_the_band's_images_as_relaxed_eV": [0.0, 0.12, 0.27, 0.25, 0.25, 0.09, 0.0]}, {"method": "HSE06", "program": "dft", "how": "r²SCAN's value, plus the change from r²SCAN to HSE06 in self-consistent single points, in 64 sites at 520 eV with one mean-value k-point.", "known_error": "It missed 18 measured barriers of vacancies in simple salts and oxides by 0.12 eV on average (at worst 0.38 too low).", "barrier_eV": 0.21}, {"method": "RPA+ on r²SCAN's orbitals", "program": "dft", "how": "r²SCAN's value, plus the change from r²SCAN to exact exchange with random-phase correlation and a local short-range correction, evaluated once on r²SCAN's orbitals. That is for the whole cell of 64 sites at 500 eV, without the cores' correlation, at the one k-point (½, ½, 0).", "known_error": "It missed 18 measured barriers of vacancies in simple salts and oxides by 0.09 eV on average (at worst 0.33 too low). Another k-point moved its change by up to 0.24 eV in a test with a small gap, and by 0.03 or less in four others.", "barrier_eV": 0.27, "each_run_with_its_scf": ["6.6 minutes on 32 vCPUs, with 14 GiB", "7.1 minutes on 32 vCPUs, with 14 GiB"]}, {"method": "RPA+ on HSE06's orbitals", "program": "dft", "how": "HSE06's value, plus the change from HSE06 to exact exchange with random-phase correlation and a local short-range correction, evaluated once on HSE06's orbitals. That is for the whole cell of 64 sites at 500 eV, without the cores' correlation, at the one k-point (½, ½, 0).", "known_error": "It missed 18 measured barriers of vacancies in simple salts and oxides by 0.09 eV on average (at worst 0.34 too low). Other k-points moved its change by up to 0.05 eV in five hops in Si and Ge.", "barrier_eV": 0.27, "each_run_with_its_scf": ["8.8 minutes on 32 vCPUs, with 21 GiB", "7.7 minutes on 32 vCPUs, with 21 GiB"]}, {"method": "CCSD(T) embedded in RPA+", "program": "dft", "how": "The value in RPA+ on HSE06's orbitals, plus the change when coupled cluster with singles, doubles and perturbative triples replaces it for 62 electrons on and around 3 Li and 7 I, in the same cell and at the same k-point. It keeps about 8 to 11 virtual natural orbitals for each occupied one, with an MP2 correction for more. The rest of the crystal stays in RPA+.", "known_error": "It missed 18 measured barriers of vacancies in simple salts and oxides by 0.09 eV on average (at worst 0.34 too low). A larger region or more virtual orbitals moved it by up to 0.03 eV in five simple closed-shell hops.", "barrier_eV": 0.27, "each_run_with_its_scf_and_rpa": ["31.4 minutes on 60 vCPUs, with 51 GiB", "36.9 minutes on 60 vCPUs, with 53 GiB"]}], "warnings_in_those_runs": {"datasets_by_core": "the datasets of I don't use the default core.", "correlation_precision": "With these settings, the correlated method runs partly below double precision."}, "structures": {"about": "r²SCAN's places in the smaller cell, in Å, of the atoms near the change, at the minimum and then at the saddle, where like atoms are paired by nearness. A star marks CCSD(T)'s region.", "unit_cell_ang": [[6.023, 0.0, 0.0], [0.0, 6.023, 0.0], [0.0, 0.0, 6.023]], "supercell_ang": [[12.045, 0.0, 0.0], [0.0, 12.045, 0.0], [0.0, 0.0, 12.045]], "atoms": ["Li* 0.00 0.00 0.00 → -1.06 0.83 1.05", "I* 0.16 0.00 2.94 → 0.25 -0.05 3.14", "I* -2.94 0.00 -0.16 → -3.14 -0.05 -0.25", "I* 0.07 3.02 -0.07 → 0.06 3.05 -0.06", "I* 0.07 -3.02 -0.07 → 0.06 -3.05 -0.05", "I* 0.10 0.00 -3.08 → 0.08 -0.01 -3.12", "I* 3.08 0.00 -0.10 → 3.12 -0.01 -0.08", "Li* -2.94 2.95 0.00 → -3.09 3.13 -0.15", "Li* 0.00 2.94 2.95 → 0.15 3.13 3.10", "I* -2.94 3.10 2.95 → -2.86 2.99 2.86"]}, "run_times": ["r²SCAN relaxation of the crystal, in the DFT code (8 atoms): 17 s on 16 vCPUs (AMD EPYC).", "r²SCAN relaxation, in the DFT code, 4 runs (63 to 215 atoms): 15 to 101 s each on 16 vCPUs (AMD EPYC).", "r²SCAN elastic band, in the DFT code, 2 runs (63 to 215 atoms): 66 to 277 s each on 32 vCPUs (AMD EPYC).", "r²SCAN single point, in the DFT code, 4 runs (63 to 215 atoms): 10 to 82 s each on 16 vCPUs (AMD EPYC).", "HSE06 single point, in the DFT code, 2 runs (63 atoms): 55 to 63 s each on 16 vCPUs (AMD EPYC).", "RPA+ single point on r²SCAN's orbitals, in the DFT code, 2 runs (63 atoms): 397 to 426 s each on 32 vCPUs (AMD EPYC).", "RPA+ single point on HSE06's orbitals, in the DFT code, 2 runs (63 atoms): 461 to 529 s each on 32 vCPUs (AMD EPYC).", "CCSD(T) within RPA+ single point on HSE06's orbitals, in the DFT code, with no result, 2 runs (63 atoms): 922 to 957 s each on 32 vCPUs (AMD EPYC).", "CCSD(T) within RPA+ single point on HSE06's orbitals, in the DFT code, 2 runs (63 atoms): 1,888 to 2,214 s each on 60 vCPUs (Intel Xeon)."]}